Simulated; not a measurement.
{"formula": "Y2Pd2O5", "space_group": "P4_2/m", "property": "lattice thermal conductivity", "of": {"temperature_K": 300}, "method": {"name": "the phonons' Boltzmann equation with three-phonon, four-phonon and isotope scattering, and wave-like tunnelling between branches, on forces from r²SCAN", "program": "The DFT code, phono3py 4.13 and FourPhonon 1.3, with our own scripts for the force constants", "known_error": "In our test of r²SCAN near 300 K on 44 crystals that are bonded in three dimensions, it lay typically 13% above single crystals' measured values and 50% above polycrystals', and one in ten was off by a factor of 2."}, "notes": ["The crystal is taken as perfectly ordered, and any mixing of its elements on one kind of site, as in a solid solution, would usually lower the conductivity, and greatly if their masses differ widely.", "The conductivity is a mean over directions, for the perfect lattice as it is at 0 K, whether or not that survives to this temperature.", "The force constants were fitted to the forces in 78 randomly displaced supercells, with Born charges found by perturbation theory with r²SCAN.", "The strongest bonds set the cubic forces' share, which says little of a loosely held atom.", "The carriers' medians are weighted by the heat that each mode carries, and that of the free path needn't be the product of the other two. These medians follow whichever modes still carry the heat, so more scattering can raise them.", "Branches are counted from the lowest at each wavevector.", "The phonons' mesh has 441 wavevectors, and a listed mode's share of the heat is that of all its equivalent wavevectors together. The modes nearest Γ also stand for the longer waves that the mesh misses, so their shares, and those of the lowest frequencies, depend on the mesh.", "Tunnelling between branches is in the conductivity, and is left out of the shares of the heat and of the medians.", "An element's sites are numbered in the order in which the structure lists them.", "Wavevectors q are in the reciprocal axes of the conventional cell.", "The remaining notes are on the crystal's structure and ground state.", "In our tests on compounds of Rh, Ir, Pd, Pt or Au with oxygen or a halogen, the gap in r²SCAN was typically 30 to 50% narrower than HSE06's, which may itself be too wide."], "structure": {"cell": {"a": 6.405, "c": 5.465}, "sites": [["Y", "4j", 0.1028, 0.2557, 0], ["Pd", "4j", 0.4046, 0.703, 0], ["O", "2e", 0, 0, 0.25], ["O", "8k", 0.1891, 0.6064, 0.2415]], "relaxed_in": "r²SCAN", "starting_structure": "a guess, made by putting other elements into another crystal's structure, and relaxing or resizing it with learned potentials"}, "values": {"conductivity_W_per_m_K": 7.3, "conductivity_by_axis_W_per_m_K": {"a": 6.7, "b": 6.7, "c": 8.7}, "isotopically_pure_conductivity_W_per_m_K": 7.4, "conductivity_in_100_nm_grains_W_per_m_K": 4.7, "conductivity_by_axis_within_one_100_nm_grain_W_per_m_K": {"a": 4.1, "b": 4.1, "c": 5.9}, "frequency_below_which_heat_is_carried_in_100_nm_grains_cm-1": {"50%": 77, "90%": 227}, "percent_of_heat_by_the_lowest_three_branches_in_100_nm_grains": 67, "lattice_thermal_diffusivity_mm2_per_s": 2.8, "isochoric_heat_capacity_MJ_per_m3_K": 2.64, "heat_carriers": {"median_free_path_nm": 48, "median_speed_km_per_s": 3.8, "median_lifetime_ps": 13, "percent_of_heat_capacity_that_carries_half_the_heat": 0.69}, "frequency_below_which_heat_is_carried_cm-1": {"50%": 60, "90%": 162}, "percent_of_heat_by_frequency_cm-1": {"0 to 50": 40, "50 to 100": 39, "100 to 150": 9, "150 to 200": 4, "200 to 250": 2, "250 to 300": 1, "300 to 350": 1, "over 350": 5}, "percent_of_heat_by_branch": {"1": 16, "2": 37, "3": 25, "4": 5, "5": 2, "6": 1, "7 to 54": 14}, "modes_that_carry_the_most_heat": [{"branch": 2, "at": "q = (1/7, 0, 1/9)", "equivalent_wavevectors": 8, "frequency_cm-1": 37, "speed_km_per_s": 3.8, "lifetime_ps": 63, "percent_of_heat": 6.8}, {"branch": 3, "at": "q = (1/7, 0, 0)", "equivalent_wavevectors": 4, "frequency_cm-1": 43, "speed_km_per_s": 6.0, "lifetime_ps": 34, "percent_of_heat": 5.6}, {"branch": 2, "at": "q = (1/7, 0, 0)", "equivalent_wavevectors": 4, "frequency_cm-1": 23, "speed_km_per_s": 4.8, "lifetime_ps": 51, "percent_of_heat": 5.5}, {"branch": 3, "at": "q = (0, 0, 1/9)", "equivalent_wavevectors": 2, "frequency_cm-1": 47, "speed_km_per_s": 6.8, "lifetime_ps": 49, "percent_of_heat": 4.7}, {"branch": 2, "at": "q = (1/7, 1/7, 1/9)", "equivalent_wavevectors": 8, "frequency_cm-1": 44, "speed_km_per_s": 3.9, "lifetime_ps": 33, "percent_of_heat": 3.6}, {"branch": 3, "at": "q = (1/7, 0, 1/9)", "equivalent_wavevectors": 8, "frequency_cm-1": 56, "speed_km_per_s": 5.6, "lifetime_ps": 14, "percent_of_heat": 3.3}, {"branch": 1, "at": "q = (1/7, 0, 1/9)", "equivalent_wavevectors": 8, "frequency_cm-1": 26, "speed_km_per_s": 3.9, "lifetime_ps": 22, "percent_of_heat": 2.5}, {"branch": 3, "at": "q = (1/7, 1/7, 0)", "equivalent_wavevectors": 4, "frequency_cm-1": 62, "speed_km_per_s": 5.7, "lifetime_ps": 19, "percent_of_heat": 2.4}], "heat_capacity_weighted_anharmonic_linewidth_percent_of_frequency": 1.7, "cubic_forces_at_classical_thermal_displacements_percent_of_harmonic": 16, "four_phonon_percent_of_heat_carrying_phonons_scattering": 8, "tunnelling_percent_of_conductivity": 6}, "ground_state": {"method": "r²SCAN", "program": "dft", "energy_above_hull_meV_per_atom": 3, "magnetic_order": "none"}, "notes_on_the_results": {"notes": ["The conductivity would be 8% higher without four-phonon scattering, and 1% lower in the relaxation-time approximation.", "Our own correction for the longest sound waves, which phono3py's mesh samples poorly, gives 14% of the conductivity.", "The grains' walls are taken to scatter every phonon. The conductivity in grains includes 0.41 W/(m K) of tunnelling, which was calculated again with the walls' scattering added to the modes' widths. The values by axis within one grain include tunnelling.", "Tunnelling isn't calculated again for the mean values without four-phonon scattering and with one isotope of each element, but is held at 0.41 W/(m K).", "By the fitted force constants, the lowest optical mode at Γ is 112 cm⁻¹, moving the atoms mostly along c, with 49% of its kinetic energy on Y, 26% on Pd and 25% on O (24% on O2); and the lowest mode of the waves that double the cell, at X, is 57 cm⁻¹, moving the atoms mostly along c, with 75% of its kinetic energy on Y, 15% on O and 10% on Pd. A mode can be low because its atoms are heavy, so these shares needn't show which atom is held most loosely.", "A separate calculation of its harmonic spectrum, by frozen waves, found no imaginary mode at its own wavevectors."]}, "run_times": {"this_property": ["Drawing of randomly displaced supercells: 2 s on 4 vCPUs (AMD EPYC).", "r²SCAN single point, 82 runs: from 8 s (54 atoms, 2×2×2 k-mesh) to 59 s (90 atoms, 18 k-points) on 16 vCPUs (AMD EPYC), summing to 25 min.", "r²SCAN DFPT permittivity and Born charges with their ground state (18 atoms, 72 k-points, further k-points of its own for the field's response): 24 s on 16 vCPUs (AMD EPYC).", "phono3py and FourPhonon, phonon Boltzmann transport with three-phonon scattering and randomly sampled four-phonon processes, after a fit of force constants to given forces (18 atoms, 441 three-phonon q-points): 8.6 min on 16 vCPUs (AMD EPYC).", "Together these used 9.1 vCPU-hours."]}}